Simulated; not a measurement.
{"subject": "Diffusion of the Al interstitial along the coincidence interface of RuAl(110) with Ti-terminated TiN(111)", "series": ["Interstitials diffusing along the coincidence interface of RuAl(110) with Ti-terminated TiN(111), in which the moving element changes", "Diffusion of the Al interstitial along interfaces of RuAl (CsCl type), in which the liner or cap changes"], "method": "Plane-wave PAW r²SCAN, at a cutoff of 510 eV, with no spin–orbit coupling, zero-point energy, tunnelling or entropy. The periodic cell has 303 sites and one defect, 8.9 Å from its images. Its size is fixed, as are the atoms at its second interface, 12.9 Å away through the RuAl and 9.5 Å on the other side. The perfect crystal's cell has 128 sites, and meshes that are about as dense. The perfect crystal's lowest form was also relaxed in r²SCAN in a cell of 432 sites. That changes its lowest energy by -0.10 eV in r²SCAN, and the segregation energies count from there. PBEsol and RPBE take r²SCAN's change. The perfect crystal's barriers are still the smaller cell's. A learned potential proposed the defect's forms and the hops between them, some of several atoms at once, from 4.5 Å into the RuAl, where heights are negative, to 1.0 Å beyond the interface. An optimiser of ours then relaxed on r²SCAN's forces the forms that might be lowest, and the forms and saddles of the lowest routes, aiming at 0.03 eV/Å, on 3 k-points and with a Gaussian smearing of 0.25 eV. Those runs had no spin. Hops in which atoms pass from site to site in a ring round the cell, or that take an antisite about half its width from the rest of the defect, were left out. Each relaxed hop was traced from end to end, in steps that move no atom by more than about 1 Å, so a short one may have no points but its ends and its top. No frequencies were calculated. Each energy is a single point on 17 k-points, with a search for lower electronic states, extrapolated from a smearing of 0.15 eV. There the program solves a few k-points and interpolates to the rest, and the search's trials take a coarser mesh. The other methods are such single points on r²SCAN's deciding structures, on 17 k-points, scaled to their own volume of RuAl: PBEsol (480 eV, lengths × 0.9975) and RPBE (480 eV, lengths × 1.0131). Lengths, charges and moments are r²SCAN's. A route is a chain of hops that carries the defect on without end, at least partly along the named direction, and its migration barrier is its highest point over that defect's lowest form. Forms with Al on the other element's site, beside an extra atom of that, were sought too, and a barrier counts from one if it's lowest. Hops to them weren't sought systematically, though any that turned up count, and that atom wasn't followed away. The clean interface has the crystal's composition, and a strongly bound defect may mean that a real one doesn't. Each migration barrier counts from the lowest state in its own cell, so where the interface binds the mover it can have a higher one than the crystal and still carry more.", "known_errors": "In random cases without a gap, a second search, twice as hard and on another potential, changed the easiest direction's value by 0.03 eV on average (2% of the mean value), and by over 0.1 eV in 4 of 32, and the other direction's by 0.02 eV on average (1% of the mean value), and by over 0.1 eV in 3 of 32. In tests, mostly of metals' grain boundaries, a new search in a cell of about twice the area changed the easiest direction's value by 0.15 eV on average (8% of the mean value), and by over 0.1 eV in 7 of 12, and the other direction's by 0.13 eV on average (6% of the mean value), and by over 0.1 eV in 3 of 11. One ordered boundary or interface at 0 K isn't a real one, which is more disordered and has many routes. ", "lab_check": "This sort missed its lab check, of activation energies along wires' interfaces. Differences between liners or caps were off by 0.39 eV, or 128% of their measured size. Real liners and caps are often amorphous, and ours are crystals.", "clean_interface": {"method": "r²SCAN", "surface_cells_of_wire_and_partner": [13, 21], "angle_between_their_shortest_lattice_vectors_deg": 11.3, "wire_strain_percent": 0, "partner_principal_strains_percent": [1.7, -1.2], "wire_thickness_A": 12.9, "partner_thickness_A": 9.5, "wire_atoms_in_a_full_layer": 26, "wire_atoms_added_at_the_interface": 0, "wires_outer_layers": [{"atoms": 26, "spacing_from_the_partners_first_layer_A": 2.29}], "pairs_across_the_interface": {"Al-N": {"shortest_A": 3.57}, "Al-Ti": {"shortest_A": 2.63, "within_3.37_A": {"pairs_per_nm2": 20.8, "mean_A": 2.97}}, "Ru-N": {"shortest_A": 3.34}, "Ru-Ti": {"shortest_A": 2.37, "within_3.67_A": {"pairs_per_nm2": 28.1, "mean_A": 2.94}}}, "work_of_separation_J_m2": 4.7, "work_of_parting_one_layer_within_the_wire_J_m2": 4.18, "found_by": "learned potentials' searches over translations and the number of the wire's formula units, with the lowest forms relaxed in r²SCAN. The orientation and termination were chosen, and the interface was kept sharp."}, "doubts": ["Some of these results are doubtful; see the notes after them."], "in_the_perfect_crystal": [{"defect": "the Al interstitial", "searched": {"PET-MAD": {"starts": 105, "forms": 3, "paths": 252}, "r²SCAN": {"forms": 2, "paths": 1, "further_tops_looked_at": 9}}, "forms": [{"form": "A", "antisites": ["Al on Ru"], "atoms_between_sites": ["Ru", "Ru"], "Al_atom_farthest_off_a_site": {"neighbours_A": {"Ru": [2.23, 2.41], "Al": [2.54, 2.54, 2.54, 2.54]}, "next_atom_beyond_those_A": 2.9, "Voronoi_volume_A3": 13.3, "from_the_nearest_Al_site_A": 2.28, "Bader_charge_e": 1.49}, "host_atoms_well_off_their_sites": 3, "over_the_lowest_form_eV": {"r²SCAN": 0.0}}, {"form": "B", "atoms_between_sites": ["Al", "Al"], "Al_atom_farthest_off_a_site": {"neighbours_A": {"Al": [2.16, 2.49, 2.49], "Ru": [2.22, 2.22, 2.67, 2.68, 2.68, 2.68]}, "next_atom_beyond_those_A": 3.15, "Voronoi_volume_A3": 11.6, "from_the_nearest_Al_site_A": 1.13}, "host_atoms_well_off_their_sites": 2, "over_the_lowest_form_eV": {"r²SCAN": 0.44}}], "main_hops": [{"hop": 1, "between_forms": ["A", "B"], "atoms_that_move_A": [["Al", 1.31], ["Ru", 1.29], ["Ru", 0.91], ["Al", 0.82]], "Al_at_the_top": {"neighbours_A": {"Ru": [2.24, 2.28, 2.66, 2.66], "Al": [2.24, 2.48, 2.48, 2.77]}, "next_atom_beyond_those_A": 3.03, "Voronoi_volume_A3": 12.2, "moment_muB": 0.01}, "top_over_its_two_ends_eV": {"r²SCAN": [0.54, 0.1]}, "top_over_the_lowest_form_eV": {"r²SCAN": 0.54}}], "lowest_route_in_any_direction": {"hops_in_a_repeat": 2, "repeat_A": 4.21, "highest_hop": 1, "migration_barrier_eV": {"r²SCAN": 0.54, "PBEsol": 0.33, "RPBE": 0.38}}}], "at_the_interface": [{"defect": "the Al interstitial", "searched": {"PET-MAD": {"starts": 396, "forms": 69, "paths": 898}, "r²SCAN": {"forms": 14, "paths": 7, "further_tops_looked_at": 3}}, "forms": [{"form": "A", "antisites": ["Al on Ru"], "atoms_between_sites": ["Ru", "Ru"], "Al_atom_farthest_off_a_site": {"height_A": -1.1, "neighbours_A": {"Ru": [2.32, 2.52, 2.82, 2.94], "Al": [2.51, 2.55, 2.57], "Ti": [2.81, 2.83, 2.93]}, "next_atom_beyond_those_A": 3.1, "Voronoi_volume_A3": 14.1, "from_the_nearest_Al_site_A": 2.23, "Bader_charge_e": 1.1}, "host_atoms_well_off_their_sites": 3, "over_the_lowest_form_eV": {"r²SCAN": 0.0}}, {"form": "B", "antisites": ["Al on Ru"], "atoms_between_sites": ["Ru", "Ru"], "Al_atom_farthest_off_a_site": {"height_A": -1.13, "neighbours_A": {"Ru": [2.31, 2.53], "Al": [2.5, 2.54, 2.54]}, "next_atom_beyond_those_A": 2.81, "Voronoi_volume_A3": 14.0, "from_the_nearest_Al_site_A": 2.21, "Bader_charge_e": 1.18}, "host_atoms_well_off_their_sites": 3, "over_the_lowest_form_eV": {"r²SCAN": 0.01}}, {"form": "C", "atoms_between_sites": ["Al", "Ru"], "Al_atom_farthest_off_a_site": {"height_A": -1.68, "neighbours_A": {"Ru": [2.25, 2.46, 2.71, 2.77, 2.84], "Al": [2.49, 2.52, 2.53, 2.6], "Ti": [2.91]}, "next_atom_beyond_those_A": 3.09, "Voronoi_volume_A3": 13.2, "from_the_nearest_Al_site_A": 2.23, "Bader_charge_e": 1.62}, "host_atoms_well_off_their_sites": 2, "over_the_lowest_form_eV": {"r²SCAN": 0.18}}, {"form": "D", "atoms_between_sites": ["Al", "Ru"], "Al_atom_farthest_off_a_site": {"height_A": -1.58, "neighbours_A": {"Ru": [2.25, 2.43, 2.68, 2.93, 3.01], "Al": [2.5, 2.53, 2.53, 2.56], "Ti": [2.89]}, "next_atom_beyond_those_A": 3.35, "Voronoi_volume_A3": 13.4, "from_the_nearest_Al_site_A": 2.22, "Bader_charge_e": 1.48}, "host_atoms_well_off_their_sites": 2, "over_the_lowest_form_eV": {"r²SCAN": 0.21}}, {"form": "E", "atoms_between_sites": ["Al", "Ru", "Ru"], "Al_atom_farthest_off_a_site": {"height_A": -1.18, "neighbours_A": {"Ru": [2.28, 2.45, 2.74, 2.94], "Al": [2.45, 2.51, 2.55], "Ti": [2.72]}, "next_atom_beyond_those_A": 3.01, "Voronoi_volume_A3": 13.8, "from_the_nearest_Al_site_A": 2.05, "Bader_charge_e": 1.32}, "host_atoms_well_off_their_sites": 2, "over_the_lowest_form_eV": {"r²SCAN": 0.26}}, {"form": "F", "atoms_between_sites": ["Al", "Ru"], "Al_atom_farthest_off_a_site": {"height_A": -0.86, "neighbours_A": {"Ru": [2.24, 2.44, 2.67], "Al": [2.32, 2.34], "Ti": [2.61, 2.77, 2.78]}, "next_atom_beyond_those_A": 3.08, "Voronoi_volume_A3": 12.9, "from_the_nearest_Al_site_A": 1.78}, "host_atoms_well_off_their_sites": 2, "over_the_lowest_form_eV": {"r²SCAN": 0.32}}, {"form": "G", "antisites": ["Al on Ru"], "atoms_between_sites": ["Ru", "Ru"], "Al_atom_farthest_off_a_site": {"height_A": -3.65, "neighbours_A": {"Ru": [2.32, 2.51, 2.79, 2.85, 2.9, 2.91], "Al": [2.58, 2.58, 2.59, 2.63, 3.01]}, "next_atom_beyond_those_A": 3.01, "Voronoi_volume_A3": 13.6, "from_the_nearest_Al_site_A": 2.33, "Bader_charge_e": 1.6}, "host_atoms_well_off_their_sites": 3, "over_the_lowest_form_eV": {"r²SCAN": 0.37}}, {"form": "H", "atoms_between_sites": ["Al", "Ru"], "Al_atom_farthest_off_a_site": {"height_A": -0.97, "neighbours_A": {"Ru": [2.29, 2.58, 2.75], "Al": [2.34, 2.34], "Ti": [2.62, 2.84]}, "next_atom_beyond_those_A": 2.93, "Voronoi_volume_A3": 13.7, "from_the_nearest_Al_site_A": 1.69}, "host_atoms_well_off_their_sites": 2, "over_the_lowest_form_eV": {"r²SCAN": 0.38}}, {"form": "I", "atoms_between_sites": ["Al", "Al"], "Al_atom_farthest_off_a_site": {"height_A": -0.73, "neighbours_A": {"Ru": [2.23, 2.47, 2.49], "Al": [2.28, 2.3], "Ti": [2.49, 2.68, 2.75]}, "next_atom_beyond_those_A": 3.15, "Voronoi_volume_A3": 12.3, "from_the_nearest_Al_site_A": 1.66}, "host_atoms_well_off_their_sites": 1, "over_the_lowest_form_eV": {"r²SCAN": 0.39}}, {"form": "J", "atoms_between_sites": ["Al", "Al"], "Al_atom_farthest_off_a_site": {"height_A": -0.77, "neighbours_A": {"Ru": [2.23, 2.44, 2.47], "Al": [2.28, 2.32], "Ti": [2.51, 2.74, 2.81]}, "next_atom_beyond_those_A": 3.12, "Voronoi_volume_A3": 12.4, "from_the_nearest_Al_site_A": 1.67}, "host_atoms_well_off_their_sites": 1, "over_the_lowest_form_eV": {"r²SCAN": 0.47}}, {"form": "K", "atoms_between_sites": ["Al", "Al", "Ru"], "Al_atom_farthest_off_a_site": {"height_A": -1.03, "neighbours_A": {"Ru": [2.28, 2.54, 2.69, 2.83], "Al": [2.33, 2.38], "Ti": [2.69]}, "next_atom_beyond_those_A": 2.89, "Voronoi_volume_A3": 13.6, "from_the_nearest_Al_site_A": 1.58}, "host_atoms_well_off_their_sites": 2, "over_the_lowest_form_eV": {"r²SCAN": 0.56}}, {"form": "L", "atoms_between_sites": ["Al", "Al"], "Al_atom_farthest_off_a_site": {"height_A": -1.6, "neighbours_A": {"Al": [2.23, 2.49, 2.53], "Ru": [2.26, 2.31, 2.64, 2.64, 2.78], "Ti": [2.77]}, "next_atom_beyond_those_A": 3.24, "Voronoi_volume_A3": 12.3, "from_the_nearest_Al_site_A": 1.14}, "host_atoms_well_off_their_sites": 2, "over_the_lowest_form_eV": {"r²SCAN": 0.62}}], "main_hops": [{"hop": 1, "between_forms": ["E", "L"], "atoms_that_move_A": [["Al", 1.99], ["Ru", 1.53], ["Al", 1.28]], "Al_at_the_top": {"height_A": -1.58, "neighbours_A": {"Ru": [2.24, 2.36, 2.49], "Al": [2.3, 2.37, 2.73, 2.76], "Ti": [2.78]}, "next_atom_beyond_those_A": 2.97, "Voronoi_volume_A3": 12.8, "Bader_charge_e": 1.68}, "top_over_its_two_ends_eV": {"r²SCAN": [0.54, 0.18]}, "top_over_the_lowest_form_eV": {"r²SCAN": 0.8}}, {"hop": 2, "between_forms": ["K", "H"], "atoms_that_move_A": [["Al", 1.57], ["Al", 1.54], ["Ru", 1.11], ["Ru", 1.04]], "Al_at_the_top": {"height_A": -1.22, "neighbours_A": {"Ru": [2.28, 2.42, 2.56, 2.61], "Al": [2.32, 2.46, 2.68], "Ti": [2.72]}, "next_atom_beyond_those_A": 3.07, "Voronoi_volume_A3": 13.2}, "top_over_its_two_ends_eV": {"r²SCAN": [0.36, 0.54]}, "top_over_the_lowest_form_eV": {"r²SCAN": 0.92}}, {"hop": 3, "between_forms": ["J", "L"], "atoms_that_move_A": [["Al", 1.74], ["Al", 1.55], ["Al", 0.99]], "Al_at_the_top": {"height_A": -1.33, "neighbours_A": {"Ru": [2.25, 2.29, 2.49], "Al": [2.32, 2.38, 2.77, 2.91], "Ti": [2.64]}, "next_atom_beyond_those_A": 3.24, "Voronoi_volume_A3": 12.9, "Bader_charge_e": 1.4}, "top_over_its_two_ends_eV": {"r²SCAN": [0.5, 0.35]}, "top_over_the_lowest_form_eV": {"r²SCAN": 0.97}}, {"hop": 4, "between_forms": ["E", "F"], "atoms_that_move_A": [["Al", 2.48], ["Al", 1.99], ["Ru", 1.62], ["Ru", 1.19], ["Al", 0.87]], "Al_at_the_top": {"height_A": -0.86, "neighbours_A": {"Ru": [2.17, 2.44, 2.6], "Al": [2.26, 2.65], "Ti": [2.69, 2.7]}, "next_atom_beyond_those_A": 2.81, "Voronoi_volume_A3": 13.1, "Bader_charge_e": 0.79}, "top_over_its_two_ends_eV": {"r²SCAN": [0.89, 0.83]}, "top_over_the_lowest_form_eV": {"r²SCAN": 1.15}}], "lowest_route_along_[001]": {"hops_in_a_repeat": 7, "repeat_A": {"[001]": 17.9, "[1-10]": 4.22}, "highest_hop": 4, "migration_barrier_eV": {"r²SCAN": 1.15, "PBEsol": 1.07, "RPBE": 1.03}}, "lowest_route_along_[1-10]": {"hops_in_a_repeat": 7, "repeat_A": {"[001]": 17.9, "[1-10]": 4.22}, "highest_hop": 4, "migration_barrier_eV": {"r²SCAN": 1.15, "PBEsol": 1.07, "RPBE": 1.03}}}], "result": {"in the perfect crystal": {"migration_barrier_eV": {"r²SCAN": 0.54, "PBEsol": 0.33, "RPBE": 0.38}}, "along [001]": {"migration_barrier_eV": {"r²SCAN": 1.15, "PBEsol": 1.07, "RPBE": 1.03}}, "along [1-10]": {"migration_barrier_eV": {"r²SCAN": 1.15, "PBEsol": 1.07, "RPBE": 1.03}}, "segregation_energy_eV_negative_if_bound": {"r²SCAN": -1.37, "PBEsol": -1.86, "RPBE": -1.57}, "easiest_top_over_the_lowest_state_in_the_perfect_crystal_eV": {"r²SCAN": -0.22, "PBEsol": -0.79, "RPBE": -0.54}, "easiest_direction_less_the_perfect_crystal_eV": {"r²SCAN": 0.62, "PBEsol": 0.74, "RPBE": 0.65}, "agreement": "The methods agree on the sign. In r²SCAN, PBEsol and RPBE the migration barrier is higher along the interface. They span 0.12 eV, or 16% of the largest.", "with_the_segregation_energy_counted": {"about": "That difference plus the segregation energy is the change in the activation energy of the flux that this defect carries, while it's dilute and in equilibrium with the perfect crystal. A strongly bound one soon fills its sites, and then gains less. Another defect may carry more.", "easiest_direction_less_the_perfect_crystal_eV": {"r²SCAN": -0.75, "PBEsol": -1.12, "RPBE": -0.92}, "agreement": "The methods agree on the sign. In r²SCAN, PBEsol and RPBE that flux has a lower activation energy along the interface. They span 0.37 eV, or 33% of the largest."}, "log10_rates": {"about": "The common logarithm of (kT/h) exp(−E/kT), per second, with that migration barrier as E. The prefactor is assumed, and entropies and correlation are left out, so it may be off by a few powers of ten. It's for a defect that is already there.", "at_100_C": {"easiest direction": {"r²SCAN": -2.6, "PBEsol": -1.6, "RPBE": -1.0, "spread": 1.6}, "perfect crystal": {"r²SCAN": 5.6, "PBEsol": 8.4, "RPBE": 7.8, "spread": 2.8}}, "at_400_C": {"easiest direction": {"r²SCAN": 4.5, "PBEsol": 5.1, "RPBE": 5.4, "spread": 0.9}, "perfect crystal": {"r²SCAN": 9.1, "PBEsol": 10.7, "RPBE": 10.3, "spread": 1.6}}}}, "structures": {"of": "the Al interstitial, at the interface, relaxed in r²SCAN", "cell_A": [[-2.9827, 8.4365, 0.0], [-17.8964, -4.2182, 0.0], [0.049, 0.2962, 22.4024]], "interface_at_z_A": 11.2, "symbols": "Ru Ru Ru Ru Ru Ru Ru Ru Ru Ru Ru Ru Ru N N N N N N N N N N N N N N N N N N N N N Ti Ti Ti Ti Ti Ti Ti Ti Ti Ti Ti Ti Ti Ti Ti Ti Ti Ti Ti Ti Ti Al Al Al Al Al Al Al Al Al Al Al Al Al Ru Ru Ru Ru Ru Ru Ru Ru Ru Ru Ru Ru Ru Ru Ru Ru Ru Ru Ru Ru Ru Ru Ru Ru Ru Ru Ru Ru Ru Ru Ru Ru Ru Ru Ru Ru Ru Ru Ru Ru Ru Ru Ru Ru Ru Ru Ru Ru Ru Ru Ru Ru Ru Ru Ru Ru Ru Ru Ru Ru Ru Ru Ru Ru Ru Ti Ti Ti Ti Ti Ti Ti Ti Ti Ti Ti Ti Ti Ti Ti Ti Ti Ti Ti Ti Ti N N N N N N N N N N N N N N N N N N N N N Ti Ti Ti Ti Ti Ti Ti Ti Ti Ti Ti Ti Ti Ti Ti Ti Ti Ti Ti Ti Ti N N N N N N N N N N N N N N N N N N N N N Ti Ti Ti Ti Ti Ti Ti Ti Ti Ti Ti Ti Ti Ti Ti Ti Ti Ti Ti Ti Ti Al Al Al Al Al Al Al Al Al Al Al Al Al Al Al Al Al Al Al Al Al Al Al Al Al Al Al Al Al Al Al Al Al Al Al Al Al Al Al Al Al Al Al Al Al Al Al Al Al Al Al Al Al Al Al Al Al Al Al Al Al Al Al Al Al Al", "lowest_form_A": [[2.46, -3.58, 21.7], [2.43, 0.59, 21.65], [5.5, -3.69, 21.69], [5.54, 0.42, 21.64], [8.54, -3.8, 21.67], [8.69, 0.41, 21.73], [11.52, -3.85, 21.67], [11.71, 0.44, 21.82], [14.39, -3.86, 21.79], [14.58, 0.6, 21.77], [17.24, -3.67, 21.85], [17.43, 0.62, 21.72], [20.23, -3.58, 21.75], [9.23, -0.11, 18.36], [12.22, -0.7, 18.42], [15.25, -1.31, 18.45], [4.32, -1.76, 18.39], [7.28, -2.34, 18.38], [10.26, -2.91, 18.4], [13.26, -3.51, 18.44], [16.29, -4.15, 18.46], [17.26, 0.86, 18.39], [2.36, -3.97, 18.36], [5.34, -4.56, 18.34], [8.31, -5.13, 18.35], [11.27, -5.74, 18.42], [11.25, 2.1, 18.47], [14.26, 1.48, 18.45], [18.28, -1.94, 18.45], [3.39, -6.77, 18.4], [6.34, -7.37, 18.36], [6.27, 0.48, 18.34], [16.31, 3.66, 18.43], [1.38, -1.17, 18.41], [7.88, 1.0, 19.54], [10.84, 0.4, 19.61], [13.87, -0.18, 19.61], [3.0, -0.6, 19.55], [5.92, -1.18, 19.51], [8.88, -1.78, 19.5], [11.91, -2.39, 19.59], [14.98, -3.02, 19.61], [15.96, 1.95, 19.55], [18.94, 1.32, 19.56], [4.02, -3.47, 19.6], [6.99, -4.0, 19.59], [9.95, -4.54, 19.56], [12.9, -5.14, 19.56], [12.93, 2.61, 19.59], [16.93, -0.79, 19.58], [20.0, -1.41, 19.52], [5.09, -6.22, 19.53], [7.98, -6.8, 19.52], [18.03, -3.61, 19.62], [17.98, 4.23, 19.57], [4.03, -1.59, 21.94], [6.95, -5.81, 21.9], [7.13, -1.67, 21.92], [10.02, -5.96, 21.93], [10.15, -1.69, 21.92], [10.09, 2.45, 22.09], [13.08, -1.67, 21.99], [12.99, 2.6, 22.22], [15.88, -1.57, 22.02], [15.89, 2.76, 22.1], [18.79, -1.5, 21.97], [0.96, -1.46, 21.97], [3.88, -5.7, 21.92], [2.46, -1.86, 1.56], [5.44, -6.1, 1.52], [5.48, -1.91, 1.53], [8.46, -6.15, 1.52], [8.5, -1.94, 1.54], [11.46, -6.18, 1.6], [11.46, -1.94, 1.58], [11.44, 2.28, 1.74], [14.42, -1.9, 1.63], [14.42, 2.35, 1.74], [17.38, -1.86, 1.61], [17.37, 2.38, 1.64], [2.44, -6.06, 1.57], [2.49, 0.22, 3.62], [5.47, -4.0, 3.58], [5.48, 0.2, 3.61], [8.46, -4.02, 3.6], [8.46, 0.2, 3.66], [11.44, -4.03, 3.66], [11.44, 0.21, 3.74], [14.41, -4.01, 3.75], [14.43, 0.22, 3.77], [17.4, -4.0, 3.76], [17.4, 0.23, 3.71], [20.38, -4.0, 3.7], [2.47, -3.99, 3.63], [5.49, -6.13, 5.73], [5.47, -1.9, 5.74], [8.46, -6.11, 5.75], [8.44, -1.88, 5.76], [11.42, -6.09, 5.84], [11.4, -1.86, 5.78], [11.42, 2.35, 5.93], [14.4, -1.88, 5.78], [14.44, 2.33, 5.95], [17.44, -1.91, 5.79], [17.44, 2.28, 5.89], [2.55, -6.14, 5.73], [2.51, -1.92, 5.79], [5.48, -4.04, 7.75], [5.47, 0.22, 7.85], [8.43, -3.97, 7.74], [8.41, 0.24, 7.92], [11.39, -3.94, 7.89], [11.41, 0.23, 8.02], [14.4, -3.91, 8.07], [14.42, 0.18, 8.09], [17.45, -3.89, 8.13], [17.46, 0.07, 8.09], [20.46, -4.07, 7.93], [2.56, -4.06, 7.85], [2.53, 0.18, 7.87], [5.36, -1.99, 10.12], [8.49, -6.0, 10.11], [8.16, -1.85, 10.1], [11.32, -6.02, 10.22], [11.0, -1.84, 10.28], [11.29, 2.46, 10.25], [13.42, -1.67, 10.22], [14.46, 2.36, 10.25], [15.77, -1.87, 10.16], [17.59, 2.19, 10.23], [2.71, -6.24, 10.15], [2.61, -1.91, 10.15], [5.68, -6.16, 10.05], [12.92, 2.6, 12.38], [15.91, 2.1, 12.38], [18.88, 1.51, 12.39], [7.99, 1.01, 12.33], [11.02, 0.38, 12.44], [14.01, -0.2, 12.38], [16.92, -0.77, 12.39], [19.83, -1.37, 12.38], [2.98, -0.58, 12.33], [6.04, -1.19, 12.3], [9.04, -1.78, 12.32], [11.96, -2.41, 12.44], [14.85, -3.04, 12.37], [17.78, -3.6, 12.38], [17.82, 4.26, 12.42], [3.95, -3.33, 12.36], [6.98, -3.99, 12.32], [9.99, -4.66, 12.36], [12.94, -5.3, 12.39], [4.88, -6.2, 12.29], [7.92, -6.8, 12.31], [12.64, 0.94, 13.54], [15.62, 0.37, 13.54], [18.55, -0.21, 13.55], [7.68, -0.67, 13.51], [10.66, -1.26, 13.59], [13.63, -1.86, 13.58], [16.54, -2.45, 13.54], [19.5, -3.05, 13.52], [2.66, -2.23, 13.52], [5.65, -2.85, 13.46], [8.65, -3.48, 13.45], [11.61, -4.09, 13.53], [14.58, -4.69, 13.57], [14.57, 3.18, 13.58], [17.56, 2.6, 13.57], [3.61, -5.04, 13.5], [6.6, -5.66, 13.46], [9.63, -6.3, 13.48], [9.65, 1.52, 13.52], [1.63, 0.56, 13.47], [4.66, -0.07, 13.46], [11.3, 2.08, 14.75], [14.26, 1.48, 14.73], [17.24, 0.91, 14.73], [6.3, 0.48, 14.68], [9.3, -0.13, 14.73], [12.31, -0.72, 14.76], [15.27, -1.33, 14.75], [18.24, -1.93, 14.74], [1.35, -1.1, 14.72], [4.34, -1.72, 14.68], [7.32, -2.36, 14.66], [10.29, -2.94, 14.72], [13.26, -3.55, 14.75], [16.24, -4.13, 14.76], [16.24, 3.72, 14.76], [2.31, -3.92, 14.71], [5.3, -4.53, 14.67], [8.29, -5.15, 14.68], [11.29, -5.76, 14.7], [3.32, -6.74, 14.7], [6.28, -7.35, 14.65], [10.95, 0.42, 15.99], [13.94, -0.18, 16.0], [16.91, -0.79, 15.98], [5.98, -1.2, 15.92], [8.96, -1.8, 15.94], [11.94, -2.4, 15.99], [14.92, -2.99, 16.01], [17.9, -3.59, 16.0], [18.91, 1.42, 15.97], [4.0, -3.41, 15.93], [6.97, -4.01, 15.91], [9.95, -4.61, 15.94], [12.94, -5.21, 15.99], [12.94, 2.63, 16.01], [15.92, 2.03, 15.99], [19.9, -1.4, 15.96], [4.99, -6.22, 15.92], [7.97, -6.82, 15.91], [7.96, 1.02, 15.94], [17.91, 4.24, 15.97], [3.0, -0.59, 15.94], [9.61, 1.56, 17.23], [12.58, 0.98, 17.26], [15.57, 0.35, 17.24], [4.65, -0.06, 17.16], [7.61, -0.66, 17.15], [10.6, -1.25, 17.2], [13.6, -1.86, 17.24], [16.61, -2.46, 17.27], [17.61, 2.54, 17.23], [2.68, -2.29, 17.2], [5.66, -2.87, 17.19], [8.61, -3.46, 17.19], [11.6, -4.06, 17.22], [14.6, -4.67, 17.25], [14.61, 3.16, 17.25], [18.57, -0.28, 17.21], [3.67, -5.09, 17.17], [6.66, -5.68, 17.15], [9.64, -6.28, 17.18], [19.59, -3.08, 17.23], [1.69, 0.54, 17.2], [3.97, 0.22, 1.48], [6.98, -4.03, 1.48], [7.0, 0.16, 1.5], [9.98, -4.06, 1.5], [10.0, 0.15, 1.6], [12.93, -4.04, 1.6], [12.98, 0.19, 1.67], [15.87, -4.0, 1.68], [15.92, 0.23, 1.63], [18.84, -3.95, 1.63], [18.85, 0.26, 1.54], [3.93, -8.17, 1.53], [3.95, -3.97, 1.5], [6.97, -6.12, 3.62], [6.98, -1.9, 3.64], [9.95, -6.13, 3.68], [9.95, -1.91, 3.67], [9.94, 2.32, 3.79], [12.91, -1.9, 3.71], [12.93, 2.33, 3.86], [15.92, -1.89, 3.72], [15.92, 2.33, 3.83], [18.89, -1.89, 3.69], [0.99, -1.89, 3.72], [3.99, -6.11, 3.63], [3.97, -1.89, 3.64], [6.96, -4.0, 5.65], [6.96, 0.22, 5.74], [9.95, -3.99, 5.71], [9.93, 0.25, 5.83], [12.92, -3.99, 5.83], [12.92, 0.25, 5.89], [15.92, -4.0, 5.89], [15.93, 0.22, 5.89], [18.91, -4.03, 5.86], [18.9, 0.19, 5.8], [1.03, 0.18, 5.77], [3.99, -4.01, 5.68], [3.99, 0.2, 5.72], [6.9, -1.87, 7.83], [9.93, -6.09, 7.89], [9.87, -1.84, 7.88], [9.9, 2.37, 7.99], [12.87, -1.87, 7.76], [12.93, 2.38, 8.0], [15.9, -1.89, 7.7], [15.96, 2.29, 8.0], [19.08, -1.93, 7.74], [1.06, -1.97, 7.95], [4.05, -6.18, 7.86], [4.0, -1.91, 7.86], [7.0, -6.13, 7.82], [6.84, 0.27, 9.92], [9.78, -3.91, 9.78], [9.74, 0.32, 10.01], [12.73, -4.0, 9.98], [12.73, 0.58, 10.06], [15.95, -4.22, 10.09], [15.92, 0.46, 10.06], [18.09, -1.98, 10.1], [19.23, 0.26, 9.98], [1.18, 0.13, 9.95], [4.1, -4.14, 9.8], [4.08, 0.21, 9.89], [6.94, -4.0, 9.68], [16.23, 4.17, 10.05]], "top_of_the_easiest_route_A": [[2.46, -3.58, 21.7], [2.43, 0.59, 21.65], [5.5, -3.69, 21.69], [5.54, 0.42, 21.64], [8.54, -3.8, 21.67], [8.69, 0.41, 21.73], [11.52, -3.85, 21.67], [11.71, 0.44, 21.82], [14.39, -3.86, 21.79], [14.58, 0.6, 21.77], [17.24, -3.67, 21.85], [17.43, 0.62, 21.72], [20.23, -3.58, 21.75], [9.23, -0.11, 18.36], [12.22, -0.7, 18.42], [15.25, -1.31, 18.45], [4.32, -1.76, 18.39], [7.28, -2.34, 18.38], [10.26, -2.91, 18.4], [13.26, -3.51, 18.44], [16.29, -4.15, 18.46], [17.26, 0.86, 18.39], [2.36, -3.97, 18.36], [5.34, -4.56, 18.34], [8.31, -5.13, 18.35], [11.27, -5.74, 18.42], [11.25, 2.1, 18.47], [14.26, 1.48, 18.45], [18.28, -1.94, 18.45], [3.39, -6.77, 18.4], [6.34, -7.37, 18.36], [6.27, 0.48, 18.34], [16.31, 3.66, 18.43], [1.38, -1.17, 18.41], [7.88, 1.0, 19.54], [10.84, 0.4, 19.61], [13.87, -0.18, 19.61], [3.0, -0.6, 19.55], [5.92, -1.18, 19.51], [8.88, -1.78, 19.5], [11.91, -2.39, 19.59], [14.98, -3.02, 19.61], [15.96, 1.95, 19.55], [18.94, 1.32, 19.56], [4.02, -3.47, 19.6], [6.99, -4.0, 19.59], [9.95, -4.54, 19.56], [12.9, -5.14, 19.56], [12.93, 2.61, 19.59], [16.93, -0.79, 19.58], [20.0, -1.41, 19.52], [5.09, -6.22, 19.53], [7.98, -6.8, 19.52], [18.03, -3.61, 19.62], [17.98, 4.23, 19.57], [4.03, -1.59, 21.94], [6.95, -5.81, 21.9], [7.13, -1.67, 21.92], [10.02, -5.96, 21.93], [10.15, -1.69, 21.92], [10.09, 2.45, 22.09], [13.08, -1.67, 21.99], [12.99, 2.6, 22.22], [15.88, -1.57, 22.02], [15.89, 2.76, 22.1], [18.79, -1.5, 21.97], [0.96, -1.46, 21.97], [3.88, -5.7, 21.92], [2.45, -1.85, 1.55], [5.43, -6.1, 1.52], [5.48, -1.91, 1.53], [8.46, -6.15, 1.51], [8.5, -1.94, 1.54], [11.46, -6.18, 1.6], [11.47, -1.94, 1.59], [11.44, 2.27, 1.74], [14.42, -1.91, 1.64], [14.42, 2.35, 1.74], [17.37, -1.86, 1.63], [17.36, 2.38, 1.64], [2.43, -6.06, 1.58], [2.47, 0.23, 3.61], [5.46, -4.0, 3.57], [5.47, 0.2, 3.59], [8.46, -4.02, 3.58], [8.46, 0.19, 3.65], [11.44, -4.03, 3.66], [11.45, 0.2, 3.75], [14.41, -4.02, 3.75], [14.42, 0.21, 3.78], [17.39, -4.0, 3.77], [17.38, 0.23, 3.71], [20.36, -3.98, 3.68], [2.46, -3.98, 3.62], [5.47, -6.12, 5.72], [5.45, -1.89, 5.72], [8.44, -6.11, 5.72], [8.43, -1.88, 5.74], [11.41, -6.1, 5.81], [11.4, -1.88, 5.81], [11.43, 2.32, 5.92], [14.41, -1.9, 5.89], [14.42, 2.3, 5.95], [17.42, -1.9, 5.85], [17.42, 2.31, 5.87], [2.49, -6.12, 5.78], [2.49, -1.9, 5.77], [5.46, -4.01, 7.72], [5.44, 0.22, 7.82], [8.41, -3.96, 7.71], [8.38, 0.23, 7.91], [11.33, -3.96, 7.83], [11.39, 0.23, 7.99], [14.37, -4.01, 8.05], [14.47, 0.11, 8.19], [17.42, -4.02, 7.98], [17.48, 0.19, 7.95], [20.45, -4.0, 7.93], [2.53, -4.03, 7.81], [2.54, 0.22, 7.82], [5.33, -1.96, 10.12], [8.47, -5.99, 10.08], [8.16, -1.84, 10.09], [11.21, -6.24, 10.17], [11.06, -1.86, 10.21], [11.36, 2.43, 10.25], [13.72, -2.52, 10.22], [14.48, 2.27, 10.26], [17.66, -1.83, 10.28], [17.69, 2.74, 10.3], [2.73, -6.16, 10.14], [2.55, -1.91, 10.12], [5.7, -6.07, 10.04], [12.94, 2.62, 12.34], [15.89, 2.07, 12.42], [18.85, 1.48, 12.39], [8.02, 0.99, 12.33], [11.03, 0.41, 12.42], [14.0, -0.18, 12.5], [16.93, -0.78, 12.48], [19.82, -1.4, 12.34], [2.98, -0.6, 12.31], [6.05, -1.22, 12.31], [9.07, -1.78, 12.3], [12.0, -2.37, 12.39], [14.93, -2.96, 12.39], [17.82, -3.6, 12.42], [17.81, 4.24, 12.37], [3.94, -3.35, 12.34], [6.99, -4.0, 12.3], [10.01, -4.66, 12.34], [13.0, -5.26, 12.38], [4.87, -6.21, 12.29], [7.94, -6.81, 12.29], [12.63, 0.97, 13.56], [15.59, 0.39, 13.61], [18.55, -0.22, 13.57], [7.69, -0.69, 13.5], [10.68, -1.25, 13.57], [13.64, -1.85, 13.6], [16.58, -2.45, 13.59], [19.51, -3.05, 13.53], [2.66, -2.25, 13.5], [5.66, -2.87, 13.45], [8.66, -3.48, 13.43], [11.64, -4.07, 13.49], [14.6, -4.66, 13.55], [14.58, 3.18, 13.6], [17.56, 2.59, 13.58], [3.61, -5.05, 13.49], [6.61, -5.68, 13.44], [9.64, -6.3, 13.46], [9.65, 1.54, 13.5], [1.64, 0.55, 13.45], [4.67, -0.08, 13.44], [11.29, 2.08, 14.74], [14.26, 1.51, 14.77], [17.24, 0.91, 14.77], [6.31, 0.48, 14.66], [9.31, -0.12, 14.72], [12.3, -0.71, 14.78], [15.27, -1.32, 14.8], [18.25, -1.92, 14.75], [1.35, -1.11, 14.7], [4.34, -1.73, 14.66], [7.34, -2.36, 14.65], [10.3, -2.95, 14.69], [13.27, -3.53, 14.74], [16.24, -4.13, 14.78], [16.26, 3.72, 14.77], [2.32, -3.92, 14.7], [5.31, -4.54, 14.66], [8.3, -5.15, 14.66], [11.3, -5.76, 14.69], [3.31, -6.75, 14.68], [6.3, -7.36, 14.64], [10.94, 0.43, 15.99], [13.93, -0.18, 16.02], [16.92, -0.79, 16.01], [5.98, -1.21, 15.91], [8.96, -1.8, 15.93], [11.94, -2.4, 15.98], [14.92, -2.99, 16.02], [17.91, -3.6, 16.01], [18.92, 1.42, 15.97], [4.0, -3.41, 15.92], [6.98, -4.02, 15.9], [9.95, -4.61, 15.93], [12.94, -5.21, 15.98], [12.94, 2.64, 16.02], [15.92, 2.04, 16.01], [19.91, -1.4, 15.97], [5.0, -6.23, 15.92], [7.97, -6.83, 15.9], [7.97, 1.02, 15.93], [17.92, 4.23, 15.97], [3.01, -0.6, 15.92], [9.61, 1.56, 17.23], [12.58, 0.98, 17.26], [15.57, 0.35, 17.26], [4.65, -0.06, 17.15], [7.61, -0.66, 17.15], [10.6, -1.26, 17.19], [13.6, -1.86, 17.25], [16.61, -2.46, 17.28], [17.61, 2.54, 17.23], [2.68, -2.3, 17.2], [5.66, -2.87, 17.18], [8.62, -3.46, 17.18], [11.6, -4.05, 17.21], [14.6, -4.67, 17.24], [14.62, 3.16, 17.26], [18.57, -0.28, 17.22], [3.68, -5.1, 17.17], [6.67, -5.68, 17.14], [9.64, -6.28, 17.16], [19.59, -3.08, 17.24], [1.69, 0.54, 17.19], [3.96, 0.22, 1.47], [6.97, -4.03, 1.47], [7.0, 0.16, 1.49], [9.98, -4.06, 1.5], [10.01, 0.15, 1.6], [12.93, -4.04, 1.6], [12.98, 0.19, 1.67], [15.87, -4.0, 1.68], [15.91, 0.23, 1.63], [18.82, -3.95, 1.62], [18.84, 0.27, 1.54], [3.92, -8.17, 1.52], [3.94, -3.97, 1.49], [6.95, -6.12, 3.61], [6.96, -1.91, 3.63], [9.95, -6.13, 3.66], [9.95, -1.91, 3.68], [9.94, 2.3, 3.78], [12.93, -1.91, 3.75], [12.93, 2.32, 3.85], [15.9, -1.9, 3.77], [15.91, 2.33, 3.82], [18.87, -1.88, 3.72], [0.98, -1.88, 3.71], [3.96, -6.1, 3.65], [3.96, -1.89, 3.63], [6.94, -4.0, 5.62], [6.95, 0.22, 5.72], [9.93, -4.0, 5.67], [9.92, 0.23, 5.81], [12.92, -4.01, 5.82], [12.94, 0.21, 5.91], [15.89, -4.02, 5.88], [15.9, 0.2, 5.9], [18.91, -4.02, 5.84], [18.9, 0.21, 5.76], [1.0, 0.21, 5.75], [3.97, -4.0, 5.66], [3.98, 0.22, 5.68], [6.89, -1.86, 7.81], [9.89, -6.11, 7.85], [9.85, -1.83, 7.88], [9.87, 2.32, 7.96], [12.82, -1.87, 7.89], [12.93, 2.29, 8.06], [15.96, -1.96, 7.92], [15.95, 2.33, 7.99], [18.96, -1.92, 7.94], [1.06, -1.89, 7.93], [4.04, -6.13, 7.84], [3.97, -1.9, 7.84], [6.99, -6.1, 7.79], [6.76, 0.2, 9.91], [9.71, -3.88, 9.78], [9.77, 0.26, 9.99], [12.36, -4.28, 9.95], [12.73, 0.18, 10.08], [16.06, -4.0, 10.05], [16.59, 0.78, 10.11], [18.95, -3.98, 9.96], [19.16, 0.18, 9.93], [1.32, 0.34, 9.91], [4.06, -4.1, 9.76], [4.04, 0.23, 9.86], [6.93, -3.94, 9.66], [15.33, -1.08, 10.34]]}, "notes_on_the_results": {"doubts": ["For the Al interstitial, at the interface: its lowest form has an atom on another element's site, and might come apart.", "For the Al interstitial, at the interface: its highest hop along [001] moves 5 atoms at once, by 8.2 Å in all, in a cell only 8.9 Å wide, so its barrier may depend on that width.", "For the Al interstitial, at the interface: its highest hop along [1-10] moves 5 atoms at once, by 8.2 Å in all, in a cell only 8.9 Å wide, so its barrier may depend on that width.", "For the Al interstitial, in the perfect crystal: its lowest form has an atom on another element's site, and might come apart.", "For the Al interstitial, in the perfect crystal: its route in any direction passes a form with an atom on another element's site, and such routes weren't sought systematically."]}, "run_times": ["search for forms and paths on the learned potential PET-MAD (304 atoms): 22,310 s on 16 vCPUs (AMD EPYC).", "r²SCAN relaxations of forms, paths and saddles in the DFT code, 18 runs (304 atoms): 734 to 4,655 s each on 16 vCPUs (AMD EPYC, Intel Xeon).", "search for forms and paths on the learned potential PET-MAD, 9 runs (129 to 304 atoms): 2 to 4,533 s each on 8 vCPUs (AMD EPYC, Intel Xeon).", "r²SCAN single point, with a search for lower electronic states, in the DFT code, 9 runs (129 to 433 atoms): 35 to 218 s each on one H100.", "r²SCAN single point, with a search for lower electronic states, in the DFT code, 10 runs (304 atoms): 1,437 to 4,066 s each on 32 vCPUs (AMD EPYC, AMD EPYC 9755, Intel Xeon).", "PBEsol stresses of the perfect crystal, for its lattice, in the DFT code (2 atoms): 5 s on 16 vCPUs (AMD EPYC).", "PBEsol single point, with a search for lower electronic states, in the DFT code, 3 runs (304 atoms): 44 to 47 s each on one H100.", "RPBE stresses of the perfect crystal, for its lattice, in the DFT code (2 atoms): 5 s on 16 vCPUs (AMD EPYC).", "RPBE single point, with a search for lower electronic states, in the DFT code, 3 runs (304 atoms): 45 to 49 s each on one H100.", "r²SCAN single point, with a search for lower electronic states, in the DFT code, 5 runs (128 to 303 atoms): 28 to 91 s each on one H200.", "PBEsol single point, with a search for lower electronic states, in the DFT code, 4 runs (128 to 303 atoms): 22 to 64 s each on one H200.", "RPBE single point, with a search for lower electronic states, in the DFT code, 4 runs (128 to 303 atoms): 21 to 47 s each on one H200.", "r²SCAN relaxations of forms, paths and saddles in the DFT code, 7 runs (129 atoms): 83 to 1,309 s each on 8 vCPUs (AMD EPYC, Intel Xeon).", "r²SCAN single point, with a search for lower electronic states, in the DFT code (128 atoms): 307 s on 16 vCPUs (AMD EPYC).", "r²SCAN relaxation (129 atoms): 191 s on 8 vCPUs (Intel Xeon).", "r²SCAN relaxation (433 atoms): 22 s on one H100."]}